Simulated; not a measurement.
{"material": "Pm-3m YB₆(111) on Fd-3m ZnGa₂O₄(111)", "family": "metals on semiconductors and insulators", "design": {"substrate": "ZnGa2O4", "film": "YB6", "fit": 1}, "method": "One abrupt interface between two stoichiometric slabs in vacuum, at 0 K, with the film strained to the substrate. Indices are on the axes of each space group's standard setting. Each crystal was relaxed beforehand in r²SCAN+rVV10 in VASP. The learned potential PET-MAD ranked its faces and endings, and with D3 chose the arrangement, and but for magnetic metals and some other magnets set the film's thinning and inner displacements and each slab's far face, which DFT holds as they are. r²SCAN+rVV10 in our DFT code (PAW, 480 eV, dipole correction) relaxed up to 6 Å on each side of the interface, and the same atoms of each slab alone, for up to three pairs of endings. The values are those of the pair with the highest work of separation less the cost of its two cuts, which is the potential's less what the bare slabs gain in DFT. Band edges are those of the unstrained bulk crystals in HSE06, plus any spin–orbit shift from r²SCAN in VASP, lined up by the atoms' potentials in each slab's middle, and followed to the interface along any field there.", "check_against_measurements": {"summary": "The barriers were compared with published measurements on 249 pairs, whatever face was measured and with a pair's two barriers related by its measured gap, and were 0.45 eV off for electrons and 0.53 for holes (root mean square), with the largest misses on wide gaps. Their differences between two substrates under one metal beat predicting none, though for electrons only narrowly without the gaps of over 5 eV, but those between two metals on one substrate didn't: they were 0.44 eV off against 0.38, though 70% of those measured at 0.2 eV or more had the right sign. The works were compared with those of 62 pairs, mostly from liquid drops on ceramics or glass and then raised by 28% (the median by which the solid metals' calculated surface energies exceed their liquids' measured surface tensions), and were 0.76 J/m² too high on average, most of all on nitrides, SiC and diamond, and their differences were worse than predicting none (1.04 against 0.54 J/m²). The dipole is unchecked. Where two metals' barriers were calculated to differ by 0.65 eV or more, the measured difference was typically a third of that, so a ranking of metals is the calculation's, and may not hold in real contacts. The 25 electron barriers that were calculated at 0.6 eV or less, with 1.5 eV or more for holes, were 0.5 eV too low on average. About a fifth of the library was added after this comparison: most of its magnets, ordered alloys and semimetals, every crystal of over 24 atoms, and those with Pr, Nd or a noble gas. Eleven electron barriers with those metals, seven of them Cr's, were then 0.77 eV off, or 0.43 without Cr on BN, which was 2.2 eV too low. Three more were stopped unfinished.", "properties": {"electron barrier": {"bar": "missed, with an error in a change of substrate of 0.63 eV, against a bar of 0.40 and 1.31 for predicting no change", "least_change_taken_as_resolved": "0.65 eV"}, "hole barrier": {"bar": "missed, with an error in a change of substrate of 0.80 eV, against a bar of 0.40 and 1.71 for predicting no change", "least_change_taken_as_resolved": "0.8 eV"}}, "failed": {"a barrier's change between two metals on one substrate": "an error of 0.44 eV, against a bar of 0.40 and 0.38 for predicting no change", "work of separation": "an error in a change of 1.04 J/m², against a bar of 0.45 and 0.54 for predicting no change"}}, "known_limit": "Against measurements of liquid metals on crystals with a gap, this method's works of separation did worse than predicting no change. They are those of ideal, clean faces, and can be many times the measured ones, above all on diamond, SiC and nitrides. Our DFT code often warns that a k-mesh, which is shifted off Γ, lacks the crystal's symmetry. For 107 bulk crystals with that warning, the HSE06 gaps were within 0.1 eV of VASP's. Its effect on the slabs is untested.", "warnings": ["Nothing tests how far the two crystals would react in time, or whether this interface could be grown. Other faces, endings or oxygen contents can give very different values."], "caution": "Some of these results are doubtful; see the notes after them.", "substrate": {"formula": "ZnGa2O4", "space_group": "Fd-3m", "lattice_lengths_A": [8.322, 8.322, 8.322], "face": "(111)", "cells_in_the_ending": 2, "outer_planes_before_relaxing": "Ga, Zn₂ at 0.6 Å, O₈ at 1.3 Å, Ga₆ at 2.4 Å", "on_the_relaxed_bare_face": "each element's outermost atom lies at a depth of 0.0 Å for Ga, 0.7 Å for Zn and 0.8 Å for O", "hse06_gap_eV": 4.42, "r2scan_rvv10_gap_without_spin_orbit_coupling_eV": 3.2, "spin_orbit_coupling_included": true, "bare_ionisation_energy_eV": 6.49, "bare_electron_affinity_eV": 2.07}, "film": {"formula": "YB6", "space_group": "Pm-3m", "lattice_lengths_A": [4.086, 4.086, 4.086], "face": "(111)", "cells_in_the_ending": 1, "outer_planes_before_relaxing": "B₃, Y at 0.5 Å, B₃ at 0.9 Å, B₃ at 2.4 Å", "on_the_relaxed_bare_face": "each element's outermost atom lies at a depth of 0.0 Å for B and 0.6 Å for Y", "note": "The lattice lengths are the unstrained crystal's, and the bare levels the strained film's.", "bare_work_function_eV": 4.09}, "fit": "2 cells of YB₆(111) on 2 of ZnGa₂O₄(111), with [10-1] along [1-10], in 60.0 Å² and 182 atoms; the film is strained by +1.8% and +1.8% in the plane and −1.7% along its normal", "values": {"electron_barrier_eV": -0.53, "hole_barrier_eV": 4.95, "work_of_separation_J_per_m2": 2.04, "shortest_distance_across_A": 1.57, "interface_dipole_eV": 2.56}, "standard_errors": {"electron_barrier_eV": 0.53, "hole_barrier_eV": 0.53, "interface_dipole_eV": 0.53}, "definitions": {"electron_barrier_eV": "The substrate's conduction edge less the Fermi level.", "hole_barrier_eV": "The Fermi level less the substrate's valence edge.", "work_of_separation_J_per_m2": "The energy to part the interface into two relaxed slabs, with the film still strained.", "shortest_distance_across_A": "The shortest distance between an atom of the substrate and one of the film.", "interface_dipole_eV": "How far joining raises the film's levels against the substrate's, from where a common vacuum level puts them.", "standard_errors": "Rough allowances for tied endings, a field in a slab, charge in r²SCAN's bands or a semimetal's gap on the k-mesh. They aren't statistical, and leave out the method's own error."}, "search": ["the learned potential PET-MAD, with D3's dispersion, relaxed 32 placings, and has a work of separation of 2.23 J/m² for this one", "ZnGa₂O₄(111) is made neutral by a partly filled outer plane, and ends, before relaxing and in 2 cells of its face, in Ga, Zn₂ at 0.6 Å, O₈ at 1.3 Å, Ga₆ at 2.4 Å", "YB₆ ends, before relaxing and in one cell of its face, in B₃, Y at 0.5 Å, B₃ at 0.9 Å, B₃ at 2.4 Å"], "other_endings": [], "bonding": "shortest distance across 1.57 Å (B–O, the film's atom first); contacts within 1.17 times their covalent radii and 0.7 Å of both atoms' shortest: B–O 5.0 per nm² at 1.57–1.58 Å, B–Ga 5.0 per nm² at 1.97–2.23 Å, B–Zn 5.0 per nm² at 2.20–2.37 Å, Y–O 3.3 per nm² at 2.43–2.63 Å", "structure": {"cell_A": [[-2.942, 5.096, 0.0], [-8.827, -5.096, 0.0], [0.0, 0.0, 43.2]], "symbols": "Ga Zn Zn O O O O O O O O Ga Ga Ga Ga Ga Ga O O O O O O O O Zn Zn Ga Ga Zn Zn O O O O O O O O Ga Ga Ga Ga Ga Ga O O O O O O O O Zn Zn Ga Ga Zn Zn O O O O O O O O Ga Ga Ga Ga Ga Ga O O O O O O O O Zn Zn Ga Ga Zn Zn O O O O O O O O Ga Ga Ga Ga Ga Ga O O O O O O O O Zn Zn Ga B B B Y B B B B B B Y B B B B B B Y B B B B B B Y B B B B B B Y B B B B B B Y B B B B B B Y B B B B B B Y B B B B B B Y B B B B B B Y B B B", "substrate_atoms": 112, "positions_from_the_learned_potential_A": [[-5.89, 3.39, 6.77], [-8.92, 1.65, 7.47], [-2.86, 1.74, 7.5], [-7.44, -2.47, 7.78], [-7.25, 2.6, 7.63], [-8.8, -0.12, 7.79], [-4.54, 2.58, 7.62], [-10.18, -2.48, 7.83], [-2.98, -0.13, 7.61], [-0.04, -0.02, 7.92], [-5.85, 0.02, 7.93], [-4.49, -0.83, 8.96], [-4.32, 4.3, 8.99], [-5.91, 1.62, 8.96], [-10.25, -0.83, 8.77], [-7.38, -0.87, 8.76], [-8.79, -3.37, 8.78], [-2.94, -1.69, 9.81], [-8.81, -1.69, 9.92], [-7.22, 0.8, 10.09], [-10.45, 0.76, 10.05], [-5.86, -1.56, 10.09], [-1.37, 0.77, 10.09], [-4.5, 0.8, 10.07], [-2.96, 3.53, 10.09], [-5.93, -3.42, 10.72], [-2.9, 1.72, 10.76], [-8.79, -5.08, 11.3], [-5.92, -0.02, 11.32], [-5.88, 3.4, 11.9], [-8.84, -1.7, 11.84], [-4.55, -0.77, 12.57], [-1.34, -0.77, 12.57], [-5.88, 1.54, 12.57], [-10.43, -0.77, 12.57], [-7.22, -0.77, 12.57], [-8.83, -3.55, 12.57], [-8.83, 1.7, 12.68], [-2.94, 1.7, 12.68], [-1.47, 0.85, 13.72], [-7.36, -4.25, 13.72], [-2.94, 3.4, 13.72], [-7.36, 0.85, 13.72], [-4.41, 0.85, 13.72], [-5.88, -1.7, 13.72], [-8.83, -5.1, 14.76], [-5.88, 0.0, 14.76], [-4.28, 2.47, 14.87], [-4.55, -2.63, 14.87], [-2.94, 0.16, 14.87], [-7.22, -2.63, 14.87], [-1.61, 2.47, 14.87], [-8.83, 0.16, 14.87], [-5.88, 3.4, 15.52], [-8.83, -1.7, 15.52], [-5.88, -3.4, 16.12], [-2.94, 1.7, 16.12], [-8.83, -5.1, 16.72], [-5.88, 0.0, 16.72], [-1.61, 0.93, 17.38], [-7.22, -4.17, 17.38], [-2.94, 3.24, 17.38], [-7.49, 0.93, 17.38], [-4.28, 0.93, 17.38], [-5.88, -1.85, 17.38], [-5.88, 3.4, 17.49], [-8.83, -1.7, 17.49], [-7.36, -2.55, 18.52], [-4.41, -2.55, 18.52], [-8.83, 0.0, 18.52], [-4.41, 2.55, 18.52], [-1.47, 2.55, 18.52], [-2.94, -0.0, 18.52], [-5.88, -3.4, 19.56], [-2.94, 1.7, 19.56], [-10.16, -0.93, 19.67], [-1.61, -0.93, 19.67], [-8.83, -3.24, 19.67], [-4.28, -0.93, 19.67], [-7.49, -0.93, 19.67], [-5.88, 1.85, 19.67], [-11.77, -0.0, 20.35], [-5.89, -0.0, 20.18], [-2.91, -1.67, 20.86], [-8.88, -1.74, 20.9], [-8.85, 1.67, 21.48], [-2.91, 1.71, 21.5], [-7.54, -2.54, 22.19], [-4.27, -2.44, 22.09], [-8.9, -0.19, 22.19], [-4.52, 2.68, 22.17], [-10.16, -2.5, 22.3], [-2.88, -0.14, 22.21], [-11.75, -0.01, 22.43], [-5.9, 0.02, 22.16], [-4.39, -0.84, 23.16], [-4.41, 4.22, 23.42], [-5.89, 1.75, 23.12], [-10.28, -0.89, 23.43], [-7.38, -0.87, 23.12], [-8.81, -3.42, 23.45], [-2.95, -1.68, 24.48], [-8.8, -1.73, 24.53], [-7.31, 0.85, 24.2], [-10.35, 0.74, 24.64], [-5.9, -1.54, 24.22], [-1.32, 0.74, 24.64], [-4.57, 0.8, 24.23], [-2.94, 3.45, 24.57], [-5.78, -3.27, 25.14], [-3.05, 1.56, 25.12], [-5.99, 0.06, 25.22], [-5.02, 2.73, 36.43], [-9.58, -2.37, 36.43], [-2.89, -0.97, 36.43], [-2.9, 4.89, 35.88], [-3.75, 1.99, 35.76], [-2.03, 1.99, 35.76], [-2.89, 0.5, 35.76], [-2.02, 0.99, 34.3], [-3.76, 0.99, 34.31], [-2.89, 2.5, 34.3], [-5.84, 3.18, 33.79], [-0.84, 0.31, 33.39], [-10.83, 0.31, 33.4], [-2.89, 3.87, 33.39], [-10.84, -0.71, 31.99], [-3.77, 4.39, 31.99], [-8.78, -4.29, 31.99], [-2.9, 1.49, 31.55], [-9.66, -1.44, 31.13], [-4.95, 3.72, 31.06], [-8.77, -2.94, 31.08], [-4.93, 2.73, 29.62], [-9.64, -2.39, 29.68], [-2.88, -0.83, 29.64], [-11.65, -0.18, 29.4], [-3.67, 2.14, 28.69], [-1.94, 2.12, 28.67], [-2.77, 0.59, 28.71], [-1.87, 1.06, 27.26], [-3.67, 1.1, 27.3], [-2.86, 2.69, 27.24], [-2.74, -1.48, 26.85], [-0.82, 0.43, 26.07], [-10.82, 0.36, 26.06], [-2.89, 3.96, 26.03], [-7.97, -2.36, 36.43], [-6.64, 2.72, 36.43], [-8.78, -0.97, 36.43], [-5.85, -0.21, 35.88], [-6.69, -3.1, 35.76], [-7.91, 1.99, 35.76], [-8.78, 0.5, 35.76], [-7.91, 0.99, 34.3], [-9.65, 0.99, 34.31], [-5.83, -2.6, 34.3], [-8.79, -1.91, 33.79], [-6.72, 0.31, 33.39], [-4.95, 0.31, 33.4], [-5.84, -1.23, 33.39], [-4.96, -0.71, 31.99], [-6.71, -0.71, 31.99], [-5.83, 0.81, 31.99], [-8.78, 1.49, 31.55], [-3.77, -1.37, 31.04], [-7.89, -1.41, 31.1], [-5.82, 2.19, 31.05], [-7.91, -2.39, 29.65], [-6.73, 2.68, 29.63], [-8.82, -0.9, 29.75], [-5.98, -0.14, 29.51], [-6.78, -3.16, 28.72], [-7.97, 1.9, 28.81], [-8.94, 0.42, 28.84], [-7.93, 0.74, 27.5], [-9.76, 0.86, 27.32], [-5.76, -2.86, 27.3], [-8.98, -1.8, 26.79], [-6.6, -0.05, 27.09], [-4.94, 0.14, 27.04], [-5.57, -1.31, 26.97]], "relaxed_positions_A": [[-5.89, 3.39, 6.77], [-8.92, 1.65, 7.47], [-2.86, 1.74, 7.5], [-7.44, -2.47, 7.78], [-7.25, 2.6, 7.63], [-8.8, -0.12, 7.79], [-4.54, 2.58, 7.62], [-10.18, -2.48, 7.83], [-2.98, -0.13, 7.61], [-0.04, -0.02, 7.92], [-5.85, 0.02, 7.93], [-4.49, -0.83, 8.96], [-4.32, 4.3, 8.99], [-5.91, 1.62, 8.96], [-10.25, -0.83, 8.77], [-7.38, -0.87, 8.76], [-8.79, -3.37, 8.78], [-2.94, -1.69, 9.81], [-8.81, -1.69, 9.92], [-7.22, 0.8, 10.09], [-10.45, 0.76, 10.05], [-5.86, -1.56, 10.09], [-1.37, 0.77, 10.09], [-4.5, 0.8, 10.07], [-2.96, 3.53, 10.09], [-5.93, -3.42, 10.72], [-2.9, 1.72, 10.76], [-8.79, -5.08, 11.3], [-5.92, -0.02, 11.32], [-5.88, 3.4, 11.9], [-8.84, -1.7, 11.84], [-4.55, -0.77, 12.57], [-1.34, -0.77, 12.57], [-5.88, 1.54, 12.57], [-10.43, -0.77, 12.57], [-7.22, -0.77, 12.57], [-8.83, -3.55, 12.57], [-8.83, 1.7, 12.68], [-2.94, 1.7, 12.68], [-1.47, 0.85, 13.72], [-7.36, -4.25, 13.72], [-2.94, 3.4, 13.72], [-7.36, 0.85, 13.72], [-4.41, 0.85, 13.72], [-5.88, -1.7, 13.72], [-8.83, -5.1, 14.76], [-5.88, 0.0, 14.76], [-4.28, 2.47, 14.87], [-4.55, -2.63, 14.87], [-2.94, 0.16, 14.87], [-7.22, -2.63, 14.87], [-1.61, 2.47, 14.87], [-8.83, 0.16, 14.87], [-5.88, 3.4, 15.52], [-8.83, -1.7, 15.52], [-5.88, -3.4, 16.12], [-2.94, 1.7, 16.12], [-8.83, -5.1, 16.72], [-5.88, 0.0, 16.72], [-1.61, 0.93, 17.38], [-7.22, -4.17, 17.38], [-2.94, 3.24, 17.38], [-7.49, 0.93, 17.38], [-4.28, 0.93, 17.38], [-5.88, -1.85, 17.38], [-5.88, 3.4, 17.49], [-8.83, -1.7, 17.49], [-7.36, -2.55, 18.52], [-4.41, -2.55, 18.52], [-8.83, 0.0, 18.52], [-4.41, 2.55, 18.52], [-1.47, 2.55, 18.52], [-2.94, 0.0, 18.52], [-5.88, -3.4, 19.56], [-2.94, 1.7, 19.56], [-10.16, -0.93, 19.67], [-1.61, -0.93, 19.67], [-8.83, -3.24, 19.67], [-4.28, -0.93, 19.67], [-7.49, -0.93, 19.67], [-5.88, 1.85, 19.67], [-11.77, -0.0, 20.38], [-5.89, -0.0, 20.23], [-2.91, -1.67, 20.87], [-8.87, -1.74, 20.92], [-8.84, 1.68, 21.5], [-2.92, 1.71, 21.51], [-7.53, -2.53, 22.19], [-4.28, -2.44, 22.08], [-8.89, -0.19, 22.18], [-4.51, 2.68, 22.15], [-10.16, -2.51, 22.28], [-2.88, -0.14, 22.19], [-11.75, -0.02, 22.42], [-5.9, 0.02, 22.18], [-4.38, -0.84, 23.19], [-4.4, 4.22, 23.43], [-5.89, 1.76, 23.15], [-10.29, -0.9, 23.45], [-7.39, -0.87, 23.16], [-8.81, -3.43, 23.46], [-2.96, -1.7, 24.4], [-8.78, -1.73, 24.49], [-7.3, 0.85, 24.23], [-10.36, 0.73, 24.63], [-5.9, -1.54, 24.23], [-1.31, 0.72, 24.65], [-4.56, 0.81, 24.25], [-2.94, 3.45, 24.57], [-5.8, -3.28, 25.13], [-3.04, 1.55, 25.18], [-5.98, 0.07, 25.28], [-4.97, 2.76, 36.48], [-9.52, -2.35, 36.48], [-2.84, -0.95, 36.48], [-2.85, 4.91, 35.93], [-3.7, 2.02, 35.81], [-1.97, 2.02, 35.81], [-2.84, 0.52, 35.81], [-1.97, 1.02, 34.35], [-3.71, 1.02, 34.36], [-2.84, 2.52, 34.35], [-5.79, 3.21, 33.84], [-0.78, 0.33, 33.45], [-10.78, 0.33, 33.45], [-2.84, 3.89, 33.44], [-10.79, -0.68, 32.04], [-3.71, 4.41, 32.04], [-8.72, -4.26, 32.04], [-2.84, 1.52, 31.6], [-9.61, -1.41, 31.17], [-4.91, 3.74, 31.12], [-8.71, -2.91, 31.1], [-4.89, 2.75, 29.66], [-9.59, -2.35, 29.69], [-2.82, -0.8, 29.7], [-11.67, -0.26, 29.52], [-3.65, 2.14, 28.75], [-1.91, 2.15, 28.7], [-2.72, 0.6, 28.78], [-1.86, 1.05, 27.3], [-3.65, 1.08, 27.38], [-2.84, 2.67, 27.25], [-2.72, -1.51, 27.02], [-0.81, 0.41, 26.12], [-10.8, 0.35, 26.09], [-2.87, 3.94, 26.06], [-7.91, -2.34, 36.48], [-6.58, 2.75, 36.48], [-8.72, -0.95, 36.48], [-5.79, -0.18, 35.93], [-6.64, -3.08, 35.81], [-7.86, 2.02, 35.81], [-8.72, 0.52, 35.81], [-7.85, 1.02, 34.35], [-9.59, 1.02, 34.36], [-5.78, -2.57, 34.35], [-8.73, -1.89, 33.84], [-6.67, 0.33, 33.45], [-4.89, 0.33, 33.45], [-5.78, -1.21, 33.44], [-4.9, -0.68, 32.04], [-6.66, -0.68, 32.04], [-5.78, 0.83, 32.04], [-8.73, 1.52, 31.6], [-3.73, -1.36, 31.1], [-7.83, -1.37, 31.11], [-5.78, 2.22, 31.11], [-7.86, -2.34, 29.64], [-6.68, 2.71, 29.66], [-8.79, -0.85, 29.78], [-5.71, -0.07, 29.5], [-6.74, -3.1, 28.71], [-7.9, 1.93, 28.81], [-8.93, 0.46, 28.86], [-7.86, 0.73, 27.57], [-9.71, 0.89, 27.31], [-5.69, -2.87, 27.28], [-8.93, -1.81, 26.92], [-6.59, -0.14, 27.14], [-4.87, 0.09, 27.04], [-5.52, -1.34, 26.94]], "largest_force_eV_per_A": 0.094}, "notes_on_the_results": {"warnings": ["The slab of ZnGa₂O₄ carries a field, by which its levels are put 1.73 eV lower at the interface than in its middle. The values are less sure for that.", "Alone, the slab of ZnGa₂O₄ has states deep in its gap, as a face that isn't fully reconstructed does. Its bare levels, the dipole and the work may therefore be far from a real surface's, and so may the line-up where the crystals hardly bond.", "A negative barrier's size isn't reliable, since the edges were corrected after the charge had settled, and the k-mesh misses the band's extremum. It means that there is little or no barrier, and that the other is about the gap."]}, "run_times": ["structure search with the learned potential PET-MAD and D3 (182 atoms): 1,019 s on 16 vCPUs (AMD EPYC).", "r²SCAN+rVV10 potentials and edges of a bulk crystal in our DFT code (14 atoms): 4 s on 16 vCPUs (AMD EPYC).", "HSE06 band edges of a bulk crystal in our DFT code (14 atoms): 18 s on 16 vCPUs (Intel Xeon).", "r²SCAN+rVV10 relaxation of a slab in our DFT code, 3 runs (70 to 182 atoms): 94 to 956 s each on 16 vCPUs (AMD EPYC, Intel Xeon).", "r²SCAN+rVV10 single point of a slab in our DFT code, 3 runs (70 to 182 atoms): 52 to 392 s each on 16 vCPUs (AMD EPYC, Intel Xeon)."]}